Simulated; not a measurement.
{"material": "P4₂/mnm TiO₂(100) on Pbam PbZrO₃(011)", "family": "junctions of semiconductors and insulators", "design": {"substrate": "PbZrO3", "film": "TiO2", "fit": 1}, "method": "One abrupt interface between two stoichiometric slabs in vacuum, at 0 K, with the film strained to the substrate. Indices are on the axes of each space group's standard setting. Each crystal was relaxed beforehand in r²SCAN+rVV10 in VASP. The learned potential PET-MAD ranked its faces and endings, and with D3 chose the arrangement, and but for magnetic metals and some other magnets set the film's thinning and inner displacements and each slab's far face, which DFT holds as they are. r²SCAN+rVV10 in our DFT code (PAW, 480 eV, dipole correction) relaxed up to 6 Å on each side of the interface, and the same atoms of each slab alone, for up to three pairs of endings. The values are those of the pair with the highest work of separation less the cost of its two cuts, which is the potential's less what the bare slabs gain in DFT. Band edges are those of the unstrained bulk crystals in HSE06, plus any spin–orbit shift from r²SCAN in VASP, lined up by the atoms' potentials in each slab's middle, and followed to the interface along any field there.", "check_against_measurements": {"summary": "The valence offsets were compared with published measurements on 103 pairs, whatever face was measured, and the conduction offsets on 40, many of them derived from measured gaps. They were 0.91 and 0.93 eV off (root mean square). Half of the valence offsets were within 0.38 eV, but 19 missed by over 1 eV, and the worst by 3.9 eV. Sorted afterwards, those with a face that is said to be made neutral by a partly filled plane, or with a warning of a field, did no better than predicting no change, and those with a gap of over 6 eV were about 1.2 eV off. The work and the dipole are unchecked. About a fifth of the library was added after this comparison: most of its magnets, ordered alloys and semimetals, every crystal of over 24 atoms, and those with Pr, Nd or a noble gas.", "properties": {"valence offset": {"bar": "missed, with a mean error in a change of 0.92 eV, against a bar of 0.35 and 1.76 for predicting no change", "least_change_taken_as_resolved": "0.95 eV"}, "conduction offset": {"bar": "missed, with a mean error in a change of 0.70 eV, against a bar of 0.35 and 1.42 for predicting no change", "least_change_taken_as_resolved": "0.95 eV"}}}, "warnings": ["Only those faces of PbZrO₃ that have small cells were tried, so it may have one of lower energy.", "Nothing tests how far the two crystals would react in time, or whether this interface could be grown. Other faces, endings or oxygen contents can give very different values."], "caution": "Some of these results are doubtful; see the notes after them.", "substrate": {"formula": "PbZrO3", "space_group": "Pbam", "lattice_lengths_A": [5.88, 11.804, 8.193], "face": "(011)", "cells_in_the_ending": 1, "outer_planes_before_relaxing": "O, O at 0.4 Å, Pb₂Zr₂O at 1.1 Å, O at 1.4 Å (the cut goes through a plane of O₂, and leaves it partly filled, with O)", "on_the_relaxed_bare_face": "each element's outermost atom lies at a depth of 0.0 Å for O, 0.8 Å for Pb and 1.5 Å for Zr", "hse06_gap_eV": 3.53, "r2scan_rvv10_gap_without_spin_orbit_coupling_eV": 3.12, "spin_orbit_coupling_included": true, "bare_ionisation_energy_eV": 6.68, "bare_electron_affinity_eV": 3.15}, "film": {"formula": "TiO2", "space_group": "P4_2/mnm", "lattice_lengths_A": [4.587, 4.587, 2.957], "face": "(100)", "cells_in_the_ending": 1, "outer_planes_before_relaxing": "O, Ti at 0.9 Å, O at 1.8 Å, O at 2.3 Å", "on_the_relaxed_bare_face": "each element's outermost atom lies at a depth of 0.0 Å for O and 1.0 Å for Ti", "note": "The lattice lengths are the unstrained crystal's, and the bare levels the strained film's.", "hse06_gap_eV": 3.37, "r2scan_rvv10_gap_without_spin_orbit_coupling_eV": 2.21, "spin_orbit_coupling_included": false, "bare_ionisation_energy_eV": 8.45, "bare_electron_affinity_eV": 5.08}, "fit": "6 cells of TiO₂(100) on 1 of PbZrO₃(011), with [001] along [100], in 84.5 Å² and 264 atoms; the film is strained by +4.4% and −0.6% in the plane and −2.5% along its normal", "values": {"valence_offset_eV": -0.86, "conduction_offset_eV": -1.02, "work_of_separation_J_per_m2": 1.0, "shortest_distance_across_A": 1.75, "interface_dipole_eV": 0.9, "alignment": "staggered (type II), with the lower conduction edge in TiO₂ and the higher valence edge in PbZrO₃"}, "standard_errors": {}, "definitions": {"valence_offset_eV": "The film's valence edge less the substrate's.", "conduction_offset_eV": "The film's conduction edge less the substrate's.", "work_of_separation_J_per_m2": "The energy to part the interface into two relaxed slabs, with the film still strained.", "shortest_distance_across_A": "The shortest distance between an atom of the substrate and one of the film.", "interface_dipole_eV": "How far joining raises the film's levels against the substrate's, from where a common vacuum level puts them."}, "search": ["the learned potential PET-MAD, with D3's dispersion, relaxed 32 placings, and has a work of separation of 1.09 J/m² for this one", "PbZrO₃ ends, before relaxing and in one cell of its face, in O, O at 0.4 Å, Pb₂Zr₂O at 1.1 Å, O at 1.4 Å (the cut goes through a plane of O₂, and leaves it partly filled, with O)", "TiO₂ ends, before relaxing and in one cell of its face, in O, Ti at 0.9 Å, O at 1.8 Å, O at 2.3 Å"], "other_endings": [], "bonding": "shortest distance across 1.75 Å (Ti–O, the film's atom first); contacts within 1.17 times their covalent radii and 0.7 Å of both atoms' shortest: Ti–O 2.4 per nm² at 1.75–1.79 Å, O–Zr 4.7 per nm² at 2.31–2.58 Å, O–Pb 2.4 per nm² at 2.45–2.48 Å", "structure": {"cell_A": [[5.88, 0.0, 0.0], [0.0, 14.369, 0.0], [0.0, 0.0, 53.76]], "symbols": "O O O Pb Zr Zr Pb O O O O O O Pb Zr Zr Pb O O O O O O Pb Zr Zr Pb O O O O O O Pb Zr Zr Pb O O O O O O Pb Zr Zr Pb O O O O O O Pb Zr Zr Pb O O O O O O Pb Zr Zr Pb O O O O O O Pb Zr Zr Pb O O O O O O Pb Zr Zr Pb O O O O O O Pb Zr Zr Pb O O O O O O Pb Zr Zr Pb O O O O O O Pb Zr Zr Pb O O O O Ti O O Ti O O Ti O O Ti O O Ti O O Ti O O Ti O O Ti O O Ti O O Ti O O Ti O O Ti O O Ti O O Ti O O Ti O O Ti O O Ti O O Ti O O Ti O O Ti O O Ti O O Ti O O Ti O O Ti O O Ti O O Ti O O Ti O O Ti O O Ti O O Ti O O Ti O O Ti O O Ti O O Ti O O Ti O O Ti O O Ti O O Ti O O Ti O O Ti O O Ti O O Ti O O Ti O O Ti O O Ti O O Ti O O Ti O O Ti O", "substrate_atoms": 120, "positions_from_the_learned_potential_A": [[1.96, 10.78, 7.29], [0.89, 3.33, 7.6], [4.57, 1.22, 8.7], [2.0, 8.69, 8.03], [1.45, 4.72, 8.85], [1.52, 11.81, 8.85], [0.79, 1.23, 8.03], [4.01, 8.55, 8.94], [3.12, 5.75, 8.9], [0.09, 5.98, 9.44], [2.85, 13.03, 9.6], [5.7, 12.73, 9.28], [1.38, 10.15, 9.98], [4.3, 3.12, 10.21], [4.31, 6.91, 10.13], [4.43, 14.15, 10.15], [4.56, 10.31, 10.4], [1.88, 3.51, 10.39], [0.41, 0.81, 10.79], [3.37, 1.28, 11.23], [2.67, 7.77, 11.33], [5.53, 8.26, 11.35], [4.08, 5.46, 11.75], [1.14, 13.05, 12.01], [1.47, 9.3, 11.95], [1.48, 2.12, 11.91], [1.73, 5.79, 12.06], [4.64, 13.19, 12.11], [0.06, 10.75, 12.54], [3.02, 10.55, 12.57], [5.81, 3.18, 12.79], [2.87, 3.15, 13.19], [1.62, 0.63, 13.39], [4.65, 8.09, 13.58], [4.36, 11.72, 13.6], [4.46, 4.53, 13.61], [4.13, 0.97, 13.62], [1.18, 8.43, 13.82], [2.76, 5.79, 14.16], [5.7, 6.01, 14.31], [0.18, 12.67, 14.59], [3.12, 12.9, 14.74], [4.7, 10.26, 15.08], [1.75, 3.35, 15.28], [1.42, 14.15, 15.29], [1.52, 6.97, 15.3], [1.23, 10.59, 15.32], [4.26, 3.68, 15.51], [2.94, 1.21, 15.81], [0.0, 1.1, 15.98], [2.94, 8.07, 16.28], [0.0, 7.95, 16.45], [1.32, 5.48, 16.76], [4.17, 12.94, 16.95], [4.46, 2.2, 16.97], [4.36, 9.38, 16.97], [4.69, 5.82, 16.99], [1.76, 13.28, 17.18], [0.18, 10.64, 17.52], [3.12, 10.86, 17.68], [2.76, 3.15, 17.95], [5.7, 3.38, 18.11], [4.12, 0.73, 18.45], [1.19, 8.2, 18.64], [1.52, 4.63, 18.66], [1.42, 11.82, 18.66], [1.71, 1.07, 18.68], [4.56, 8.53, 18.87], [0.0, 6.06, 19.18], [2.94, 5.94, 19.35], [0.0, 12.92, 19.65], [2.94, 12.8, 19.82], [1.62, 10.33, 20.12], [4.65, 3.42, 20.31], [4.36, 7.05, 20.33], [4.46, 14.23, 20.34], [4.13, 10.66, 20.35], [1.18, 3.76, 20.55], [2.76, 1.12, 20.89], [5.7, 1.34, 21.04], [0.18, 8.0, 21.32], [3.12, 8.23, 21.47], [4.7, 5.58, 21.81], [1.75, 13.05, 22.01], [1.42, 9.48, 22.02], [1.52, 2.3, 22.03], [1.23, 5.92, 22.05], [4.26, 13.33, 22.16], [3.04, 10.82, 22.53], [0.09, 10.84, 22.81], [2.88, 3.44, 23.09], [5.88, 3.29, 23.22], [1.33, 0.81, 23.42], [4.08, 8.25, 23.76], [4.46, 11.86, 23.7], [4.38, 4.73, 23.73], [4.69, 0.98, 23.59], [1.71, 8.51, 23.8], [0.23, 5.85, 24.32], [3.08, 6.18, 24.26], [2.64, 12.83, 24.37], [5.56, 13.34, 24.54], [4.25, 10.78, 25.56], [1.34, 3.76, 25.27], [1.52, 14.29, 25.34], [1.44, 7.19, 25.44], [1.72, 10.93, 25.48], [4.32, 3.99, 25.84], [0.09, 1.39, 25.98], [3.04, 1.18, 25.9], [0.03, 8.44, 26.15], [3.05, 8.3, 26.16], [1.73, 5.72, 26.82], [4.74, 13.05, 26.9], [4.42, 2.19, 26.88], [4.44, 9.24, 27.18], [3.7, 5.41, 27.66], [1.16, 12.83, 26.67], [4.41, 10.93, 28.37], [4.34, 1.1, 28.59], [4.36, 5.79, 46.47], [5.83, 5.35, 45.47], [4.36, 4.15, 44.66], [5.83, 6.67, 44.2], [4.35, 7.69, 43.29], [5.83, 3.68, 42.36], [4.36, 6.07, 41.97], [5.83, 5.25, 41.03], [4.36, 4.38, 40.1], [5.83, 6.77, 39.73], [4.36, 7.64, 38.8], [5.83, 3.73, 37.87], [4.36, 6.12, 37.49], [5.83, 5.25, 36.56], [4.36, 4.38, 35.63], [5.83, 6.77, 35.25], [4.36, 7.64, 34.33], [5.83, 3.73, 33.36], [4.34, 6.13, 32.88], [5.7, 5.12, 31.95], [4.38, 4.29, 31.06], [0.0, 6.63, 30.6], [4.37, 7.67, 30.1], [5.81, 3.26, 28.63], [4.36, 1.0, 46.47], [5.83, 0.56, 45.47], [4.36, 13.73, 44.66], [5.83, 1.88, 44.2], [4.35, 2.9, 43.29], [5.83, 13.26, 42.36], [4.36, 1.28, 41.97], [5.83, 0.46, 41.03], [4.36, 13.96, 40.1], [5.83, 1.98, 39.73], [4.36, 2.86, 38.8], [5.83, 13.31, 37.87], [4.36, 1.34, 37.49], [5.83, 0.46, 36.56], [4.36, 13.96, 35.63], [5.83, 1.98, 35.25], [4.36, 2.86, 34.33], [5.83, 13.27, 33.39], [4.36, 1.37, 33.02], [5.74, 0.42, 32.07], [4.35, 13.97, 31.23], [0.08, 1.86, 30.74], [4.39, 2.36, 29.82], [5.79, 13.1, 29.08], [4.36, 10.58, 46.47], [5.83, 10.14, 45.47], [4.36, 8.94, 44.66], [5.83, 11.46, 44.2], [4.35, 12.48, 43.29], [5.83, 8.47, 42.36], [4.36, 10.86, 41.97], [5.83, 10.04, 41.03], [4.36, 9.17, 40.1], [5.83, 11.56, 39.73], [4.36, 12.43, 38.8], [5.83, 8.52, 37.87], [4.36, 10.91, 37.49], [5.83, 10.04, 36.56], [4.36, 9.17, 35.63], [5.83, 11.56, 35.25], [4.36, 12.43, 34.33], [5.83, 8.47, 33.39], [4.36, 10.86, 33.04], [5.83, 10.07, 32.13], [4.35, 9.07, 31.23], [5.88, 11.33, 30.8], [4.31, 12.09, 29.75], [5.71, 8.33, 28.83], [1.42, 5.79, 46.47], [2.89, 5.35, 45.47], [1.42, 4.15, 44.66], [2.89, 6.67, 44.2], [1.41, 7.69, 43.29], [2.89, 3.68, 42.36], [1.42, 6.07, 41.97], [2.89, 5.25, 41.03], [1.42, 4.38, 40.1], [2.89, 6.77, 39.73], [1.42, 7.64, 38.8], [2.89, 3.73, 37.87], [1.42, 6.12, 37.49], [2.89, 5.25, 36.56], [1.42, 4.38, 35.63], [2.89, 6.77, 35.25], [1.42, 7.64, 34.33], [2.88, 3.73, 33.35], [1.45, 6.11, 32.93], [2.83, 5.26, 32.11], [1.41, 4.35, 30.97], [2.84, 6.6, 30.55], [1.42, 7.84, 29.79], [2.94, 3.36, 28.59], [1.42, 1.0, 46.47], [2.89, 0.56, 45.47], [1.42, 13.73, 44.66], [2.89, 1.88, 44.2], [1.41, 2.9, 43.29], [2.89, 13.26, 42.36], [1.42, 1.28, 41.97], [2.89, 0.46, 41.03], [1.42, 13.96, 40.1], [2.89, 1.98, 39.73], [1.42, 2.86, 38.8], [2.89, 13.31, 37.87], [1.42, 1.34, 37.49], [2.89, 0.46, 36.56], [1.42, 13.96, 35.63], [2.89, 1.98, 35.25], [1.42, 2.86, 34.33], [2.89, 13.27, 33.4], [1.44, 1.33, 33.07], [2.86, 0.54, 32.13], [1.42, 13.91, 31.24], [2.77, 1.88, 30.72], [1.41, 3.01, 29.74], [2.87, 13.04, 29.02], [1.42, 10.58, 46.47], [2.89, 10.14, 45.47], [1.42, 8.94, 44.66], [2.89, 11.46, 44.2], [1.41, 12.48, 43.29], [2.89, 8.47, 42.36], [1.42, 10.86, 41.97], [2.89, 10.04, 41.03], [1.42, 9.17, 40.1], [2.89, 11.56, 39.73], [1.42, 12.43, 38.8], [2.89, 8.52, 37.87], [1.42, 10.91, 37.49], [2.89, 10.04, 36.56], [1.42, 9.17, 35.63], [2.89, 11.56, 35.25], [1.42, 12.43, 34.33], [2.89, 8.48, 33.39], [1.41, 10.83, 33.06], [2.88, 10.07, 32.16], [1.42, 9.05, 31.12], [2.83, 11.34, 30.81], [1.41, 12.61, 29.98], [3.01, 8.34, 28.83]], "relaxed_positions_A": [[1.96, 10.78, 7.29], [0.89, 3.33, 7.6], [4.57, 1.22, 8.7], [2.0, 8.69, 8.03], [1.45, 4.72, 8.85], [1.52, 11.81, 8.85], [0.79, 1.23, 8.03], [4.01, 8.55, 8.94], [3.12, 5.75, 8.9], [0.09, 5.98, 9.44], [2.85, 13.03, 9.6], [5.7, 12.73, 9.28], [1.38, 10.15, 9.98], [4.3, 3.12, 10.21], [4.31, 6.91, 10.13], [4.43, 14.15, 10.15], [4.56, 10.31, 10.4], [1.88, 3.51, 10.39], [0.41, 0.81, 10.79], [3.37, 1.28, 11.23], [2.67, 7.77, 11.33], [5.53, 8.26, 11.35], [4.08, 5.46, 11.75], [1.14, 13.05, 12.01], [1.47, 9.3, 11.95], [1.48, 2.12, 11.91], [1.73, 5.79, 12.06], [4.64, 13.19, 12.11], [0.06, 10.75, 12.54], [3.02, 10.55, 12.57], [5.81, 3.18, 12.79], [2.87, 3.15, 13.19], [1.62, 0.63, 13.39], [4.65, 8.09, 13.58], [4.36, 11.72, 13.6], [4.46, 4.53, 13.61], [4.13, 0.97, 13.62], [1.18, 8.43, 13.82], [2.76, 5.79, 14.16], [5.7, 6.01, 14.31], [0.18, 12.67, 14.59], [3.12, 12.9, 14.74], [4.7, 10.26, 15.08], [1.75, 3.35, 15.28], [1.42, 14.15, 15.29], [1.52, 6.97, 15.3], [1.23, 10.59, 15.32], [4.26, 3.68, 15.51], [2.94, 1.21, 15.81], [0.0, 1.1, 15.98], [2.94, 8.07, 16.28], [0.0, 7.95, 16.45], [1.32, 5.48, 16.76], [4.17, 12.94, 16.95], [4.46, 2.2, 16.97], [4.36, 9.38, 16.97], [4.69, 5.82, 16.99], [1.76, 13.28, 17.18], [0.18, 10.64, 17.52], [3.12, 10.86, 17.68], [2.76, 3.15, 17.95], [5.7, 3.38, 18.11], [4.12, 0.73, 18.45], [1.19, 8.2, 18.64], [1.52, 4.63, 18.66], [1.42, 11.82, 18.66], [1.71, 1.07, 18.68], [4.56, 8.53, 18.87], [0.0, 6.06, 19.18], [2.94, 5.94, 19.35], [0.0, 12.92, 19.65], [2.94, 12.8, 19.82], [1.62, 10.33, 20.12], [4.65, 3.42, 20.31], [4.36, 7.05, 20.33], [4.46, 14.23, 20.34], [4.13, 10.66, 20.35], [1.18, 3.76, 20.55], [2.76, 1.12, 20.89], [5.7, 1.34, 21.04], [0.18, 8.0, 21.32], [3.12, 8.23, 21.47], [4.7, 5.58, 21.81], [1.75, 13.05, 22.01], [1.42, 9.48, 22.02], [1.52, 2.3, 22.03], [1.23, 5.92, 22.05], [4.26, 13.32, 22.17], [3.04, 10.82, 22.56], [0.13, 10.85, 22.87], [2.86, 3.45, 23.13], [5.87, 3.3, 23.23], [1.31, 0.82, 23.44], [4.08, 8.24, 23.73], [4.45, 11.86, 23.7], [4.38, 4.74, 23.72], [4.69, 0.99, 23.57], [1.74, 8.53, 23.82], [0.22, 5.86, 24.34], [3.08, 6.18, 24.25], [2.65, 12.84, 24.4], [5.55, 13.35, 24.55], [4.28, 10.8, 25.59], [1.35, 3.74, 25.25], [1.51, 14.29, 25.35], [1.45, 7.19, 25.44], [1.68, 10.93, 25.43], [4.3, 4.0, 25.86], [0.06, 1.39, 25.99], [3.01, 1.21, 25.92], [0.1, 8.49, 26.18], [3.11, 8.24, 26.18], [1.74, 5.72, 26.82], [4.71, 13.05, 26.86], [4.4, 2.2, 26.88], [4.46, 9.27, 27.14], [3.73, 5.47, 27.6], [1.11, 12.82, 26.67], [4.4, 10.93, 28.4], [4.33, 1.13, 28.61], [4.34, 5.81, 46.49], [5.81, 5.36, 45.49], [4.35, 4.17, 44.68], [5.81, 6.69, 44.22], [4.34, 7.7, 43.31], [5.81, 3.7, 42.38], [4.34, 6.08, 41.99], [5.81, 5.26, 41.05], [4.34, 4.39, 40.12], [5.81, 6.78, 39.75], [4.34, 7.66, 38.82], [5.81, 3.74, 37.89], [4.34, 6.14, 37.51], [5.81, 5.26, 36.58], [4.34, 4.39, 35.65], [5.81, 6.78, 35.27], [4.34, 7.66, 34.35], [5.81, 3.75, 33.4], [4.32, 6.16, 32.93], [5.69, 5.17, 31.99], [4.36, 4.33, 31.12], [-0.04, 6.65, 30.64], [4.34, 7.71, 30.09], [5.82, 3.29, 28.67], [4.34, 1.02, 46.49], [5.81, 0.57, 45.49], [4.35, 13.75, 44.68], [5.81, 1.9, 44.22], [4.34, 2.91, 43.31], [5.81, 13.27, 42.38], [4.34, 1.3, 41.99], [5.81, 0.48, 41.05], [4.34, 13.97, 40.12], [5.81, 1.99, 39.75], [4.34, 2.87, 38.82], [5.81, 13.32, 37.89], [4.34, 1.35, 37.51], [5.81, 0.48, 36.58], [4.34, 13.97, 35.65], [5.81, 1.99, 35.27], [4.34, 2.87, 34.35], [5.81, 13.29, 33.42], [4.34, 1.4, 33.04], [5.8, 0.51, 32.13], [4.34, 14.01, 31.26], [0.07, 1.89, 30.77], [4.38, 2.39, 29.82], [5.78, 13.13, 29.1], [4.34, 10.6, 46.49], [5.81, 10.15, 45.49], [4.35, 8.96, 44.68], [5.81, 11.48, 44.22], [4.34, 12.49, 43.31], [5.81, 8.49, 42.38], [4.34, 10.87, 41.99], [5.81, 10.05, 41.05], [4.34, 9.18, 40.12], [5.81, 11.57, 39.75], [4.34, 12.45, 38.82], [5.81, 8.53, 37.89], [4.34, 10.93, 37.51], [5.81, 10.05, 36.58], [4.34, 9.18, 35.65], [5.81, 11.57, 35.27], [4.34, 12.45, 34.35], [5.81, 8.5, 33.42], [4.34, 10.88, 33.06], [5.82, 10.1, 32.15], [4.34, 9.09, 31.25], [5.85, 11.37, 30.83], [4.3, 12.12, 29.74], [5.7, 8.34, 28.86], [1.4, 5.81, 46.49], [2.87, 5.36, 45.49], [1.41, 4.17, 44.68], [2.87, 6.69, 44.22], [1.39, 7.7, 43.31], [2.87, 3.7, 42.38], [1.4, 6.08, 41.99], [2.87, 5.26, 41.05], [1.4, 4.39, 40.12], [2.87, 6.78, 39.75], [1.4, 7.66, 38.82], [2.87, 3.74, 37.89], [1.4, 6.14, 37.51], [2.87, 5.26, 36.58], [1.4, 4.39, 35.65], [2.87, 6.78, 35.27], [1.4, 7.66, 34.35], [2.87, 3.75, 33.39], [1.43, 6.14, 32.97], [2.82, 5.28, 32.11], [1.39, 4.38, 31.02], [2.83, 6.62, 30.6], [1.4, 7.84, 29.83], [2.95, 3.4, 28.65], [1.4, 1.02, 46.49], [2.87, 0.57, 45.49], [1.41, 13.75, 44.68], [2.87, 1.9, 44.22], [1.39, 2.91, 43.31], [2.87, 13.27, 42.38], [1.4, 1.3, 41.99], [2.87, 0.48, 41.05], [1.4, 13.97, 40.12], [2.87, 1.99, 39.75], [1.4, 2.87, 38.82], [2.87, 13.32, 37.89], [1.4, 1.35, 37.51], [2.87, 0.48, 36.58], [1.4, 13.97, 35.65], [2.87, 1.99, 35.27], [1.4, 2.87, 34.35], [2.87, 13.29, 33.42], [1.4, 1.35, 33.09], [2.91, 0.51, 32.09], [1.41, 13.94, 31.27], [2.76, 1.9, 30.74], [1.42, 3.04, 29.77], [2.84, 13.06, 29.04], [1.4, 10.6, 46.49], [2.87, 10.15, 45.49], [1.41, 8.96, 44.68], [2.87, 11.48, 44.22], [1.39, 12.49, 43.31], [2.87, 8.49, 42.38], [1.4, 10.87, 41.99], [2.87, 10.05, 41.05], [1.4, 9.18, 40.12], [2.87, 11.57, 39.75], [1.4, 12.45, 38.82], [2.87, 8.53, 37.89], [1.4, 10.93, 37.51], [2.87, 10.05, 36.58], [1.4, 9.18, 35.65], [2.87, 11.57, 35.27], [1.4, 12.45, 34.35], [2.87, 8.51, 33.43], [1.4, 10.86, 33.09], [2.87, 10.09, 32.17], [1.4, 9.08, 31.16], [2.82, 11.38, 30.84], [1.38, 12.62, 30.0], [2.96, 8.36, 28.87]], "largest_force_eV_per_A": 0.064}, "notes_on_the_results": {"warnings": ["PbZrO₃'s bare levels, and so the dipole, are those of its partly filled plane, and may be far from a real surface's. So may the line-up, where the crystals hardly bond.", "The joined cell has rearranged, moving an atom of O in PbZrO₃ by 2.7 Å, and another search could end elsewhere."]}, "run_times": ["structure search with the learned potential PET-MAD and D3 (264 atoms): 955 s on 16 vCPUs (AMD EPYC).", "r²SCAN+rVV10 potentials and edges of a bulk crystal in our DFT code, 2 runs (6 to 40 atoms): 4 to 16 s each on 16 vCPUs (AMD EPYC, Intel Xeon).", "HSE06 band edges of a bulk crystal in our DFT code (40 atoms): 50 s on 60 vCPUs (AMD EPYC).", "HSE06 band edges of a bulk crystal in our DFT code (6 atoms): 6 s on 16 vCPUs (AMD EPYC).", "r²SCAN+rVV10 relaxation of a slab in our DFT code, 3 runs (120 to 264 atoms): 190 to 1,969 s each on 16 vCPUs (AMD EPYC, Intel Xeon).", "r²SCAN+rVV10 single point of a slab in our DFT code, 3 runs (120 to 264 atoms): 62 to 399 s each on 16 vCPUs (AMD EPYC, Intel Xeon)."]}